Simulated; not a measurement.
{"property": "nucleation of a metal on a surface: a small cluster, flat against heaped", "metal": "Rh", "atoms": 2, "substrate": "bare TiN(111), ending in Ti", "series": ["Rh clusters on bare TiN(111), ending in Ti, by the number of atoms", "Clusters of 2 atoms on bare TiN(111), ending in Ti, by the metal", "Clusters of 2 Rh atoms, by the substrate"], "slab": "The slab was cut from the bulk crystal, with 7 atomic layers, of which 4 are Ti. The lowest 3 are held at the bulk's places. A held layer of O covers its back. Its cell has 96 atoms. This slab's lowest state is magnetic in r²SCAN+rVV10, and more weakly so in RPBE, which wasn't checked against a measurement.", "method": "Plane-wave PAW DFT, with a dipole correction, a 3×3 k-mesh and 0.15 eV of Gaussian smearing, from which the energies are extrapolated to none. PBEsol (cutoff 510 eV) chose the structures. r²SCAN+rVV10 (570 eV) and RPBE (510 eV) relaxed those again wherever they give a value, with no wider search. All are on r²SCAN+rVV10's lattice. In the DFT code each final energy had a search for lower electronic states with collinear spins, which doesn't try every magnetic order. There is no spin–orbit, zero-point or thermal term, and no vibrations were calculated. The free atom is in each method's lowest state, which needn't be the real atom's.", "search": "The learned potentials PET-MAD-S v1.6.0 and PET-OMat-S v1.0.0 (with D3) and a third one relaxed 350 random, grown and altered starts, and any that split or came within 4.3 Å of its periodic image was dropped. PBEsol at 450 eV on a 2×2 k-mesh shifted off Γ began to relax 10 of their low structures, and went on with 5, of which 1 had the full settings. A potential also chose some of the relaxations' steps, but every structure here ends on DFT's own forces (at most 0.06 eV/Å, or 0.08 in the other relaxed methods).", "definitions": "A cluster is heaped if an atom sits on top of others, or stands over 1.2 Å above one and clearly further from the slab, so an upright one counts. Any other is called flat, and can be tilted, puckered or even three-dimensional. Either may be a saddle. One under which a bond of the slab has parted counts apart, as reacted. Reactions, alloying and defects weren't searched for. But for their difference, the energies are of the lower of flat and heaped, and a positive binding is a gain.", "known_errors": "This method missed our own marks against measurements. In r²SCAN+rVV10, dimers' binding on metals had a median error of 47% (0.09 eV; always guessing the measured median gives 34%), too strong in 6 of 14, with the right sign in 10 of 11 changes over 0.1 eV. Lone atoms' binding, nearly all on metals, had a median error of 26% (0.53 eV; always guessing the measured median gives 15%), too strong in 21 of 26, with the right sign in 48 of 62 changes over 0.1 eV. Whether the flat cluster of six is the lower gave the observed wetting in 50 of 59 pairs, and wrongly said 'wets' in 9 and 'does not wet' in 0, while guessing that metals alone are wetted gets 50. No nitride, silica or passivated face was among these. A search of twice the effort from another seed, on 25 random pairs of this sort, ended over 0.1 eV lower for 8 of 129 structures and as much higher for 1 (by at most 1.2 eV, or 11% of that one's binding against free atoms). It found 6 forms that the first hadn't, and missed 3. With a denser mesh (and a metal one layer thicker) or a wider sheet, the binding per atom of 12 clusters of four against free atoms moved by at most 0.09 eV (2%). Heaped less flat moved by at most 0.11 eV (10% of its mean size), but for one case whose new search missed the lowest heap, by 2.0 eV.", "doubts": ["Some of these results are doubtful; see the notes after them."], "energies_eV": {"binding per atom, against lone adatoms": {"PBEsol": 0.05, "r²SCAN+rVV10": 0.1, "RPBE": 0.03}, "binding of the last atom, against a lone adatom": {"PBEsol": 0.1, "r²SCAN+rVV10": 0.2, "RPBE": 0.05}, "energy per atom over the bulk metal": {"PBEsol": -0.46, "r²SCAN+rVV10": -0.48, "RPBE": -0.79}, "binding per atom, against free atoms": {"PBEsol": 7.13, "r²SCAN+rVV10": 6.26, "RPBE": 5.77}}, "agreement_on_the_sign": {"binding per atom, against lone adatoms": "too close to tell, as a value is within 0.04 eV of zero"}, "forms_not_found": {"heaped": "Of the heaped structures that PBEsol followed, 2 became flat."}, "structures_in_PBEsol": {"surface_cell_ang": [[10.35, 0.0], [-5.17, 8.96]], "flat": {"shape": "a line", "raised_atoms": 0, "distances_between_neighbours_ang": [2.91], "each_atom's_nearest_in_the_slab_ang": ["Ti 2.37, Ti 2.47, Ti 2.47", "Ti 2.37, Ti 2.47, Ti 2.47"], "heights_over_the_clean_slab's_highest_atom_but_H_ang": [1.81, 1.81], "largest_move_of_a_slab_atom_but_H_ang": 0.09, "bader_charge_e": -1.98, "atoms'_Hirshfeld_moments_muB": [0.0, 0.0], "moment_of_the_cell_muB": 0.0, "work_function_eV": 4.38, "binding_within_the_cluster_lifted_off_and_frozen_eV": 2.07, "binding_of_that_frozen_cluster_to_the_slab_eV": 12.2, "distance_to_its_periodic_image_ang": 8.0, "atoms_from_its_middle_ang": ["Rh -1.26 0.73 0.00", "Rh 1.26 -0.73 0.00"], "nearest_slab_atoms_ang": ["Ti 2.07 0.62 -1.77", "Ti -0.51 2.11 -1.78", "Ti -0.44 -0.75 -1.80", "Ti 2.07 -2.24 -1.78", "Ti -2.98 0.68 -1.78", "N 0.39 0.69 -2.96", "N 2.98 -0.81 -2.92", "N -2.20 2.18 -2.92"]}}, "lone_adatom": {"binding_against_the_free_atom_eV": {"PBEsol": 7.08, "r²SCAN+rVV10": 6.17, "RPBE": 5.75}, "in_PBEsol": {"each_atom's_nearest_in_the_slab_ang": ["Ti 2.42, Ti 2.42, Ti 2.43"], "heights_over_the_clean_slab's_highest_atom_but_H_ang": [1.81], "largest_move_of_a_slab_atom_but_H_ang": 0.08, "bader_charge_e": -1.08, "atoms'_Hirshfeld_moments_muB": [0.0], "moment_of_the_cell_muB": 2.6, "work_function_eV": 4.45}}, "free_atom's_unpaired_electrons": {"PBEsol": 3.0, "r²SCAN+rVV10": 3.0, "RPBE": 3.0}, "bulk_metal_cohesive_energy_eV": {"PBEsol": 6.67, "r²SCAN+rVV10": 5.79, "RPBE": 4.99}, "clean_slab_in_PBEsol": {"work_function_eV": 4.6}, "notes_on_the_results": {"doubts": ["Under the lone adatom, the slab's own moment changed by -4 μB in PBEsol.", "Under the flat cluster, the slab's own moment changed by -7 μB in PBEsol.", "The program questioned the state or energy of the lone adatom in r²SCAN+rVV10 (unconfirmed_state), the lone adatom in RPBE (unconfirmed_state), the flat cluster in r²SCAN+rVV10 (unconfirmed_state) and the flat cluster in RPBE (unconfirmed_state).", "The clean slab is magnetic in PBEsol, r²SCAN+rVV10 and RPBE, which may be an artefact, and the energies there include whatever of that magnetism the metal quenches."]}, "run_times": ["relaxations with a learned potential, and not DFT, 5 runs (97 to 98 atoms): 1 to 14 s each on one shared H100.", "search for a cluster's structures on the learned potential PET-MAD-S v1.6.0, 2 runs (97 to 98 atoms): 116 to 423 s each on 8 vCPUs (AMD EPYC, Intel Xeon).", "search for a cluster's structures on the learned potential PET-OMat-S v1.0.0, 2 runs (97 to 98 atoms): 92 to 729 s each on 8 vCPUs (AMD EPYC).", "PBEsol points of a first look at a cluster, in the DFT code, 5 runs (97 to 98 atoms): 233 to 552 s each on 16 vCPUs (AMD EPYC, Intel Xeon).", "PBEsol points of a first look at a cluster (first steps chosen on PET-MAD-S v1.6.0, corrected to them), in the DFT code, 3 runs (97 to 98 atoms): 269 to 363 s each on 16 vCPUs (AMD EPYC).", "PBEsol points of a first look at a cluster (first steps chosen on PET-OMat-S v1.0.0, corrected to them), in the DFT code, 9 runs (97 to 98 atoms): 212 to 450 s each on 16 vCPUs (AMD EPYC, Intel Xeon).", "PBEsol points that relax a cluster, in the DFT code (98 atoms): 63 s on 16 vCPUs (AMD EPYC).", "PBEsol points that relax a cluster (first steps chosen on PET-OMat-S v1.0.0, corrected to them), in the DFT code, 3 runs (97 to 98 atoms): 395 to 1,232 s each on 16 vCPUs (AMD EPYC).", "PBEsol points that relax a cluster, with the search for lower states (first steps chosen on PET-OMat-S v1.0.0, corrected to them), in the DFT code, 2 runs (97 to 98 atoms): 651 to 875 s each on 32 vCPUs (AMD EPYC, Intel Xeon).", "r²SCAN+rVV10 points that relax a cluster, with the search for lower states (first steps chosen on PET-OMat-S v1.0.0, corrected to them), in the DFT code, 2 runs (97 to 98 atoms): 1,901 to 3,104 s each on 32 vCPUs (AMD EPYC, Intel Xeon).", "RPBE points that relax a cluster, with the search for lower states (first steps chosen on PET-OMat-S v1.0.0, corrected to them), in the DFT code, 2 runs (97 to 98 atoms): 693 to 714 s each on 32 vCPUs (AMD EPYC).", "PBEsol single points of a cluster lifted off its slab, with the search for lower states, in the DFT code (2 atoms): 164 s on 8 vCPUs (AMD EPYC).", "r²SCAN+rVV10 relaxation of a clean slab (96 atoms): 1,530 s on 16 vCPUs (AMD EPYC).", "PBEsol relaxation of a clean slab, 2 runs (96 atoms): 63 to 603 s each on 16 vCPUs (AMD EPYC).", "test of whether clusters break a slab's bonds, on the learned potential PET-MAD-S v1.6.0 (100 atoms): 200 s on 4 vCPUs (AMD EPYC).", "test of whether clusters break a slab's bonds, on the learned potential PET-OMat-S v1.0.0 (100 atoms): 177 s on 4 vCPUs (AMD EPYC).", "drawing of a cluster's random starts, 14 runs (97 to 102 atoms): 1 to 2 s each on 4 vCPUs (AMD EPYC).", "PBEsol points that relax a cluster (first steps chosen on PET-MAD-S v1.6.0, corrected to them), in the DFT code (97 atoms): 571 s on 16 vCPUs (AMD EPYC).", "RPBE relaxation of a clean slab, 2 runs (96 atoms): 60 to 536 s each on 16 vCPUs (AMD EPYC).", "PBEsol single point of a clean slab, with the search for lower states, in the DFT code (96 atoms): 667 s on 16 vCPUs (AMD EPYC).", "PBEsol states of a free atom in the DFT code (1 atoms): 18 s on 8 vCPUs (AMD EPYC).", "PBEsol relaxation of a bulk metal in the DFT code (1 atoms): 8 s on 8 vCPUs (AMD EPYC).", "r²SCAN+rVV10 single point of a clean slab, with the search for lower states, in the DFT code (96 atoms): 1,490 s on 16 vCPUs (AMD EPYC).", "r²SCAN+rVV10 states of a free atom in the DFT code (1 atoms): 56 s on 8 vCPUs (AMD EPYC).", "r²SCAN+rVV10 relaxation of a bulk metal in the DFT code (1 atoms): 12 s on 8 vCPUs (AMD EPYC).", "RPBE single point of a clean slab, with the search for lower states, in the DFT code (96 atoms): 552 s on 16 vCPUs (AMD EPYC).", "RPBE states of a free atom in the DFT code (1 atoms): 24 s on 8 vCPUs (AMD EPYC).", "RPBE relaxation of a bulk metal in the DFT code (1 atoms): 8 s on 8 vCPUs (AMD EPYC)."]}